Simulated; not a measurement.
{"series": "The cleavage of wurtzite ZnO", "what_changes": "the plane", "about": "These values are gathered from the members' own records, and the series may have further members that aren't given here. A pair of members is compared in the methods that have both. The methods disagree on it if two put it in opposite orders, each by more than any stated margin, and it's otherwise too close to tell if one is within that margin. Signs are counted likewise. A percentage is null where the mean size is within the margin. Agreement between methods doesn't show that they're right.", "quantities": [{"quantity": "the lowest relaxed work of separation, in J/m²", "methods_and_checks": ["The work of separation is the energy to part the crystal at a cut, per unit area, and so is the sum of the two new faces' energies. The rigid one moves the two sides apart with no atom relaxed, and the traction is its slope with the opening. r²SCAN relaxed a member in VASP 6.6.1 (a patched build), and any other functional is a single point on its structures, strained to its own lattice but for HSE06 and r²SCAN+rVV10. On the cases calculated so far, the main method missed its check against published measurements, most of them taken from abstracts or at second hand: Griffith's toughness was off by 31% (0.18 MPa√m) at the median of 37 measured planes of brittle crystals, and too low in 25, and the order was right in 92% of the pairs whose measurements differ by over 30%. The plane of lowest toughness was one that is seen to cleave most readily in 36 of 47 crystals."], "members": [{"member": "(0 0 0 1)", "note": "The narrow slab's relaxation reaches its held middle, whose bonds changed by up to 2.4% and whose forces reach 0.8 eV/Å. So a thicker slab may give a lower work. The narrow slab relaxed without the dipole correction, though its faces' levels differ by 3.9 eV. With it its ions would move a little, and those levels with them. The cut's two faces differ, and charge or a field can pass between them through so thin a slab. The work may then depend on its thickness. The rigid cut has no gap, as is usual for a polar cut, whose work may be much lower with a stepped cut in a larger cell than was searched. The wider slab relaxed without the dipole correction, though its faces' levels differ by 1.1 eV. With it its ions would move a little, and those levels with them.", "r2SCAN": 3.09, "PBEsol": 2.84, "r2SCAN+rVV10": 3.45, "HSE06": 2.89}, {"member": "(1 0 -1 0)", "r2SCAN": 2.21, "PBEsol": 1.988, "r2SCAN+rVV10": 2.55, "HSE06": 1.996}], "agreement": {"margin": 0.03, "all methods": {"on_each_member's_sign": {"agree": 2, "disagree": 0}, "on_each_pair's_order": {"agree": 1, "disagree": 0}}, "PBEsol against r2SCAN": {"on_each_member's_sign": {"agree": 2, "disagree": 0}, "on_each_pair's_order": {"agree": 1, "disagree": 0}, "mean_difference": -0.236, "mean_absolute_difference_as_percent_of_the_mean_size": 8.9, "mean_absolute_difference_in_changes_between_members_as_percent_of_their_mean_size": 3.2}, "r2SCAN+rVV10 against r2SCAN": {"on_each_member's_sign": {"agree": 2, "disagree": 0}, "on_each_pair's_order": {"agree": 1, "disagree": 0}, "mean_difference": 0.35, "mean_absolute_difference_as_percent_of_the_mean_size": 13.2, "mean_absolute_difference_in_changes_between_members_as_percent_of_their_mean_size": 2.3}, "HSE06 against r2SCAN": {"on_each_member's_sign": {"agree": 2, "disagree": 0}, "on_each_pair's_order": {"agree": 1, "disagree": 0}, "mean_difference": -0.207, "mean_absolute_difference_as_percent_of_the_mean_size": 7.8, "mean_absolute_difference_in_changes_between_members_as_percent_of_their_mean_size": 1.6}}}, {"quantity": "the rigid work of separation, in J/m²", "methods_and_checks": ["The work of separation is the energy to part the crystal at a cut, per unit area, and so is the sum of the two new faces' energies. The rigid one moves the two sides apart with no atom relaxed, and the traction is its slope with the opening. r²SCAN relaxed a member in VASP 6.6.1 (a patched build), and any other functional is a single point on its structures, strained to its own lattice but for HSE06 and r²SCAN+rVV10. On the cases calculated so far, the main method missed its check against published measurements, most of them taken from abstracts or at second hand: Griffith's toughness was off by 31% (0.18 MPa√m) at the median of 37 measured planes of brittle crystals, and too low in 25, and the order was right in 92% of the pairs whose measurements differ by over 30%. The plane of lowest toughness was one that is seen to cleave most readily in 36 of 47 crystals."], "members": [{"member": "(0 0 0 1)", "note": "The narrow slab's relaxation reaches its held middle, whose bonds changed by up to 2.4% and whose forces reach 0.8 eV/Å. So a thicker slab may give a lower work. The narrow slab relaxed without the dipole correction, though its faces' levels differ by 3.9 eV. With it its ions would move a little, and those levels with them. The cut's two faces differ, and charge or a field can pass between them through so thin a slab. The work may then depend on its thickness. The rigid cut has no gap, as is usual for a polar cut, whose work may be much lower with a stepped cut in a larger cell than was searched. The wider slab relaxed without the dipole correction, though its faces' levels differ by 1.1 eV. With it its ions would move a little, and those levels with them.", "r2SCAN": 4.47, "PBEsol": 4.03, "r2SCAN+rVV10": 4.81}, {"member": "(1 0 -1 0)", "r2SCAN": 2.92, "PBEsol": 2.72, "r2SCAN+rVV10": 3.28}], "agreement": {"margin": 0.03, "all methods": {"on_each_member's_sign": {"agree": 2, "disagree": 0}, "on_each_pair's_order": {"agree": 1, "disagree": 0}}, "PBEsol against r2SCAN": {"on_each_member's_sign": {"agree": 2, "disagree": 0}, "on_each_pair's_order": {"agree": 1, "disagree": 0}, "mean_difference": -0.32, "mean_absolute_difference_as_percent_of_the_mean_size": 8.7, "mean_absolute_difference_in_changes_between_members_as_percent_of_their_mean_size": 15.5}, "r2SCAN+rVV10 against r2SCAN": {"on_each_member's_sign": {"agree": 2, "disagree": 0}, "on_each_pair's_order": {"agree": 1, "disagree": 0}, "mean_difference": 0.35, "mean_absolute_difference_as_percent_of_the_mean_size": 9.5, "mean_absolute_difference_in_changes_between_members_as_percent_of_their_mean_size": 1.3}}}, {"quantity": "the peak of the rigid traction, in GPa", "methods_and_checks": ["The work of separation is the energy to part the crystal at a cut, per unit area, and so is the sum of the two new faces' energies. The rigid one moves the two sides apart with no atom relaxed, and the traction is its slope with the opening. r²SCAN relaxed a member in VASP 6.6.1 (a patched build), and any other functional is a single point on its structures, strained to its own lattice but for HSE06 and r²SCAN+rVV10. On the cases calculated so far, the main method missed its check against published measurements, most of them taken from abstracts or at second hand: Griffith's toughness was off by 31% (0.18 MPa√m) at the median of 37 measured planes of brittle crystals, and too low in 25, and the order was right in 92% of the pairs whose measurements differ by over 30%. The plane of lowest toughness was one that is seen to cleave most readily in 36 of 47 crystals."], "members": [{"member": "(0 0 0 1)", "note": "The narrow slab's relaxation reaches its held middle, whose bonds changed by up to 2.4% and whose forces reach 0.8 eV/Å. So a thicker slab may give a lower work. The narrow slab relaxed without the dipole correction, though its faces' levels differ by 3.9 eV. With it its ions would move a little, and those levels with them. The cut's two faces differ, and charge or a field can pass between them through so thin a slab. The work may then depend on its thickness. The rigid cut has no gap, as is usual for a polar cut, whose work may be much lower with a stepped cut in a larger cell than was searched. The wider slab relaxed without the dipole correction, though its faces' levels differ by 1.1 eV. With it its ions would move a little, and those levels with them.", "r2SCAN": 29.3, "PBEsol": 27.3, "r2SCAN+rVV10": 30.5}, {"member": "(1 0 -1 0)", "r2SCAN": 23.3, "PBEsol": 22.8, "r2SCAN+rVV10": 24.6}], "agreement": {"margin": 0.3, "all methods": {"on_each_member's_sign": {"agree": 2, "disagree": 0}, "on_each_pair's_order": {"agree": 1, "disagree": 0}}, "PBEsol against r2SCAN": {"on_each_member's_sign": {"agree": 2, "disagree": 0}, "on_each_pair's_order": {"agree": 1, "disagree": 0}, "mean_difference": -1.25, "mean_absolute_difference_as_percent_of_the_mean_size": 4.8, "mean_absolute_difference_in_changes_between_members_as_percent_of_their_mean_size": 25.0}, "r2SCAN+rVV10 against r2SCAN": {"on_each_member's_sign": {"agree": 2, "disagree": 0}, "on_each_pair's_order": {"agree": 1, "disagree": 0}, "mean_difference": 1.25, "mean_absolute_difference_as_percent_of_the_mean_size": 4.8, "mean_absolute_difference_in_changes_between_members_as_percent_of_their_mean_size": 1.7}}}, {"quantity": "Griffith's toughness at its least, in MPa√m", "methods_and_checks": ["The work of separation is the energy to part the crystal at a cut, per unit area, and so is the sum of the two new faces' energies. The rigid one moves the two sides apart with no atom relaxed, and the traction is its slope with the opening. r²SCAN relaxed a member in VASP 6.6.1 (a patched build), and any other functional is a single point on its structures, strained to its own lattice but for HSE06 and r²SCAN+rVV10. On the cases calculated so far, the main method missed its check against published measurements, most of them taken from abstracts or at second hand: Griffith's toughness was off by 31% (0.18 MPa√m) at the median of 37 measured planes of brittle crystals, and too low in 25, and the order was right in 92% of the pairs whose measurements differ by over 30%. The plane of lowest toughness was one that is seen to cleave most readily in 36 of 47 crystals."], "members": [{"member": "(0 0 0 1)", "note": "The narrow slab's relaxation reaches its held middle, whose bonds changed by up to 2.4% and whose forces reach 0.8 eV/Å. So a thicker slab may give a lower work. The narrow slab relaxed without the dipole correction, though its faces' levels differ by 3.9 eV. With it its ions would move a little, and those levels with them. The cut's two faces differ, and charge or a field can pass between them through so thin a slab. The work may then depend on its thickness. The rigid cut has no gap, as is usual for a polar cut, whose work may be much lower with a stepped cut in a larger cell than was searched. The wider slab relaxed without the dipole correction, though its faces' levels differ by 1.1 eV. With it its ions would move a little, and those levels with them.", "r2SCAN": 0.66}, {"member": "(1 0 -1 0)", "r2SCAN": 0.54}]}]}